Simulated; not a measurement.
{"formula": "Ba3CmSe7", "space_group": "Imm2", "property": "magnetic ground state among collinear orders", "method": {"name": "r²SCAN+rVV10", "program": "dft", "known_error": "On compounds of Ce, Yb and the actinides in our tests, it told rightly whether a magnet has a net moment or is an antiferromagnet in 29 of 41, and gave moments to 30 of 43 that have no magnetic order."}, "notes": ["The moments are spins alone, and a site's is that within a sphere whose radius is about 0.4 of its atom's shortest bond.", "A label such as Se1 counts that element's sites, in the structure's order.", "The values with spin–orbit coupling rest on a further run, with no atom moved and the spins started along c. All the others leave it out.", "The polarisation is averaged over about 0.1 eV.", "Nearly all the compounds of Cm from which the hull is built are copies of like elements' compounds, so a missing competing phase is likelier than usual."], "caution": "Some of these results are doubtful; see the notes after them.", "structure": {"cell": {"a": 5.782, "b": 12.414, "c": 9.551}, "sites": [["Ba", "2a", 0, 0, 0], ["Ba", "4d", 0, 0.2587, 0.2896], ["Cm", "2b", 0, 0.5, 0.9157], ["Se", "2a", 0, 0, 0.3522], ["Se", "4c", 0.2944, 0, 0.7017], ["Se", "4d", 0, 0.2646, 0.9448], ["Se", "4d", 0, 0.4048, 0.6164]], "relaxed_in": "r²SCAN+rVV10", "starting_structure": "a guess, made by putting other elements into another crystal's structure, with its cell estimated from like compounds, by learned potentials and a fit to DFT's volumes"}, "values": {"magnetic_order": "ferromagnetic", "kind_of_order_is_decided_in_this_method": true, "net_moment_μB_per_formula_unit": 6.0, "magnetisation_T": 0.2, "site_moments_μB": {"Cm": 6.71, "Se1": -0.13, "Se2": -0.03, "Se3": -0.13, "Se4": -0.09}, "spin_polarisation_at_fermi_level_percent": 94, "whole_band_gap_of_the_insulating_spin_eV": 1.27, "with_spin_orbit": {"sizes_of_spin_moments_μB": {"Cm": 6.53}, "net_spin_moment_μB_per_formula_unit": 5.89}, "without_it_on_the_same_k_points": {"sizes_of_spin_moments_μB": {"Cm": 6.71}, "net_spin_moment_μB_per_formula_unit": 6.0}, "list_of_orders": [{"order": "parallel spins", "energy_meV_per_magnetic_atom": 0}, {"order": "spins opposed in none of the Cm–Cm pairs at 5.78 Å and 1/4 at 8.35 Å", "energy_meV_per_magnetic_atom": 6.1}, {"order": "spins opposed in none of the Cm–Cm pairs at 5.78 Å and all at 8.35 Å", "energy_meV_per_magnetic_atom": 13.1}, {"order": "spins opposed in none of the Cm–Cm pairs at 5.78 Å and half at 8.35 Å", "energy_meV_per_magnetic_atom": 21}, {"order": "spins opposed in all of the Cm–Cm pairs at 5.78 Å and half at 8.35 Å", "energy_meV_per_magnetic_atom": 30}]}, "ground_state": {"method": "r²SCAN+rVV10", "program": "dft", "energy_above_hull_meV_per_atom": 77}, "notes_on_the_results": {"notes": ["By their coarse meshes of k-points, the list's energies can be several meV off.", "The pairs that Se bridges at over 140° are Cm–Se–Cm at 5.78 Å (156°).", "This is the lowest state found from five collinear starts. The list's distances and energies, per Cm, are from rougher runs with fewer k-points, on the structure relaxed from parallel spins. With the full k-points, and relaxed only where that promised a gain, the best other state of short period (spins opposed in none of the pairs at 5.78 Å and all at 8.35 Å) lies 12.3 meV per Cm higher. An order that turns over less often, as with two layers up and two down, or unevenly, as with one spin in four, lies closer to parallel spins, at +8.1 meV per Cm with the full k-points, but isn't counted as the best other state.", "The ground state's Fermi level lies about 0.4 eV below a gap of about 0.8 eV, with 1 hole between them for every 11 atoms. It is a half-metal, with its gap in the minority spin. The polarisation's average reaches an edge of that gap, so the polarisation isn't a half-metal's 100% in the other spin, and the crystal may only be near one.", "r²SCAN+rVV10 can choose the wrong magnetic order in a metal."]}}